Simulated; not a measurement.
{"property": "segregation of a dopant, solute or vacancy to a planar fault", "host": "Nb", "host_structure": "bcc", "fault": "coherent twin boundary on (1 1 2)", "guest": "interstitial B", "series": ["Interstitials at the coherent twin boundary on (1 1 2) in bcc Nb"], "definition": "A segregation energy is that of the cell with the guest at a site, less that with it at the reference, 7.4 Å from the fault's middle. A negative one means that the fault binds the guest. The crystal is mirrored across the boundary. As the clean fault relaxed, its two sides moved 0.5 Å sideways from the ideal structure's.", "method": "r²SCAN, with plane waves and PAW, in a fixed periodic cell of 156 sites, in which the faults lie 18 Å apart and the guest 9.3 Å from its images. The learned potential PET-MAD, which knows no charge, relaxed 18 starts, in the empty spheres near the fault and far from it. r²SCAN relaxed every atom from 5 starts, among them the potential's lowest forms, keeping each start's symmetry, with each grain's centre held sideways. The plane waves faded out smoothly about a cutoff of 330 eV, with Gaussian smearing of 0.2 eV, and energies are taken to zero width. It was relaxed on 4×4×1 k-points, and its energy is on 7×6×2 (generalised). The DFT code's search for lower electronic states ran on each final structure, on the coarser mesh, and included magnetic ones. PBEsol and RPBE repeated the main sites as single points on r²SCAN's structures, at 300 and 300 eV. The structures were scaled by 0.991 for PBEsol and 1.008 for RPBE, which brings the pure host to that functional's own volume. There is no spin–orbit coupling, and no vibration or temperature. Neighbours are listed out to 3.49 Å, or to 1.22 times the nearest one's distance if that is more.", "known_errors": "These segregation energies haven't been checked against measurements. Wider or longer cells, or denser k-meshes, moved the energies of ten substitutional solutes in nonmagnetic elemental metals by 0.005 eV (5%) on average, and at most by 0.02. Larger cells weren't tried in compounds. A search with three times the starts and no symmetry changed one of 13 cases drawn at random, none of them an interstitial, by over 0.01 eV. That was Ni in TiN, by 0.06, which can leave its site in several directions. A metal's expansion is an estimate, corrected by the finer mesh's stress and a guessed stiffness, and can differ by 0.05 Å from its relaxed structure's.", "doubts": ["This cell is narrow for an interstitial's strain in a bcc metal, and no wider one was tried."], "segregation_energy_on_the_lowest_site_found_in_the_fault's_own_layers_eV": {"r2SCAN": -0.466, "PBEsol": -0.496, "RPBE": -0.463}, "agreement": "The methods agree on the sign. They span 0.033, or 7% of their mean size.", "sites": [{"height_ang": -0.63, "segregation_energy_eV": {"r2SCAN": -0.466, "PBEsol": -0.496, "RPBE": -0.463}, "r2SCAN": {"neighbours_ang": "1 Nb at 2.135, 1 Nb at 2.185, 1 Nb at 2.220, 1 Nb at 2.241, 2 Nb at 2.292, 2 Nb at 3.439", "bader_charge_e": -1.61, "segregation_on_the_coarser_mesh_eV": -0.449}}, {"height_ang": -1.3, "segregation_energy_eV": {"r2SCAN": -0.193}, "r2SCAN": {"neighbours_ang": "1 Nb at 2.124, 1 Nb at 2.155, 1 Nb at 2.257, 1 Nb at 2.268, 1 Nb at 2.289, 1 Nb at 2.311, 1 Nb at 3.312", "bader_charge_e": -1.59, "segregation_on_the_coarser_mesh_eV": -0.179}}, {"height_ang": -2.01, "segregation_energy_eV": {"r2SCAN": 0.182}, "r2SCAN": {"neighbours_ang": "1 Nb at 2.103, 1 Nb at 2.121, 2 Nb at 2.276, 1 Nb at 2.286, 1 Nb at 2.317", "bader_charge_e": -1.59, "segregation_on_the_coarser_mesh_eV": 0.195}}, {"height_ang": -4.76, "segregation_energy_eV": {"r2SCAN": 0.017}, "r2SCAN": {"neighbours_ang": "2 Nb at 2.130, 2 Nb at 2.269, 2 Nb at 2.281", "bader_charge_e": -1.61, "segregation_on_the_coarser_mesh_eV": 0.023}}, {"height_ang": -7.44, "role": "the reference", "stands_at_eV": 0.0, "r2SCAN": {"neighbours_ang": "2 Nb at 2.130, 2 Nb at 2.269, 2 Nb at 2.279", "bader_charge_e": -1.61}}], "relaxation_volume_at_the_reference_from_the_cell's_pressure_r2SCAN_ang3": 10.5, "clean_fault_r2SCAN": {"energy_mJ_per_m2": 239, "expansion_along_the_normal_ang": 0.03, "volume_for_each_site_ang3": 18.06}, "perfect_crystal_r2SCAN": {"space_group": "Im-3m (229)", "unstrained_cell_to_which_the_indices_refer": {"a_ang": 3.304, "b_ang": 3.304, "c_ang": 3.304, "alpha": 90.0, "beta": 90.0, "gamma": 90.0}, "bulk_modulus_at_fixed_shape_and_sites_GPa": 174}, "structures_r2SCAN": {"about": "The atoms are those nearest the guest, in Å from it, with z along the fault's normal.", "cell_ang": [[0.0, -9.344, 0.0], [8.583, 4.672, 0.0], [0.0, 0.0, 35.13]], "at_a_height_of_-0.63_ang": ["B 0.000 0.000 0.000", "Nb -1.341 0.000 1.661", "Nb 1.362 0.000 -1.709", "Nb -1.674 0.000 -1.458", "Nb 1.784 0.000 1.357", "Nb 0.293 -2.272 -0.057", "Nb 0.293 2.272 -0.057", "Nb -2.562 -2.294 -0.021", "Nb -2.562 2.294 -0.021", "Nb -0.319 -2.348 2.753", "Nb -0.319 2.348 2.753", "Nb -0.758 -2.325 -2.785", "Nb -0.758 2.325 -2.785", "Nb 3.170 -2.329 -0.051", "Nb 3.170 2.329 -0.051", "Nb 0.671 0.000 4.077", "Nb 0.207 0.000 -4.220", "Nb 2.134 -2.379 -2.812", "Nb 2.134 2.379 -2.812", "Nb -4.143 0.000 1.380", "Nb 4.122 0.000 -1.444", "Nb 2.529 -2.328 2.723", "Nb 2.529 2.328 2.723", "Nb -2.277 0.000 4.153", "Nb -3.202 -2.347 2.749", "Nb -3.202 2.347 2.749", "Nb -2.669 0.000 -4.149", "Nb -1.136 -4.672 1.334", "Nb 1.151 4.672 -1.450", "Nb -3.602 2.313 -2.764"], "at_the_reference": ["B 0.000 0.000 0.000", "Nb 1.236 0.000 -1.733", "Nb -1.238 0.000 1.734", "Nb 1.843 0.000 1.321", "Nb -1.859 0.000 -1.303", "Nb -0.003 2.279 0.007", "Nb -0.003 -2.279 0.007", "Nb -0.931 2.316 -2.696", "Nb -0.931 -2.316 -2.696", "Nb 2.861 -2.323 -0.015", "Nb 2.861 2.323 -0.015", "Nb -2.867 2.321 0.033", "Nb -2.867 -2.321 0.033", "Nb 0.904 -2.320 2.731", "Nb 0.904 2.320 2.731", "Nb 1.974 -2.404 -2.771", "Nb 1.974 2.404 -2.771", "Nb 0.021 0.000 -4.174", "Nb -0.077 0.000 4.185", "Nb -1.997 2.397 2.798", "Nb -1.997 -2.397 2.798", "Nb 3.959 0.000 -1.384", "Nb -3.971 0.000 1.407", "Nb 2.795 0.000 4.083", "Nb -2.837 0.000 -4.066", "Nb 0.967 4.672 -1.363", "Nb -0.985 -4.672 1.390", "Nb 2.962 0.000 -4.150", "Nb -3.005 0.000 4.163", "Nb -3.761 2.302 -2.697"]}, "run_times": ["r²SCAN relaxation of the perfect crystal, in the DFT code (1 atoms): 10 s on 8 vCPUs (AMD EPYC).", "a search of a boundary's structures on the learned potential PET-MAD (26 atoms): 52 s on 16 vCPUs (AMD EPYC).", "r²SCAN relaxation of a fault, with single points of it and of the perfect crystal, in the DFT code (26 atoms): 2,596 s on 16 vCPUs (Intel Xeon).", "a search of a guest's sites and forms on the learned potential PET-MAD (156 atoms): 57 s on 16 vCPUs (AMD EPYC).", "r²SCAN runs of the wide cell without a guest, in the DFT code, 2 runs (156 atoms): 414 to 1,792 s each on 16 vCPUs (AMD EPYC 9755, Intel Xeon).", "r²SCAN relaxation and single point of a guest at one site, in the DFT code, 5 runs (157 atoms): 57 to 79 s each on one H100.", "PBEsol search for the perfect crystal's volume, in the DFT code (1 atoms): 4 s on 8 vCPUs (AMD EPYC).", "PBEsol single points on r²SCAN's structures, in the DFT code, 2 runs (157 atoms): 26 to 34 s each on one H100.", "RPBE search for the perfect crystal's volume, in the DFT code (1 atoms): 4 s on 8 vCPUs (AMD EPYC).", "RPBE single points on r²SCAN's structures, in the DFT code, 2 runs (157 atoms): 29 to 30 s each on one H100."]}